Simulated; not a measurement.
{"formula": "Rb6AlP3", "space_group": "P2_1/m", "property": "Bader charges", "method": {"name": "r²SCAN+rVV10, with Bader's analysis of the density", "program": "our DFT code", "known_error": "In our tests on over 100 crystals, our DFT code's and VASP's mean charges of an element differed by 0.01 e in the median, and by about 0.3 e at most, in perchlorates, where our DFT code's match a calculation with all the electrons."}, "notes": ["A Bader charge is not an oxidation state: in a salt it's usually smaller, and in an alloy it also counts how the atoms share the space.", "Our own script averages the atoms' charges, and gives any maximum of the density on a bond between two like atoms of a non-metal or metalloid to those atoms."], "caution": "The crystal's structure or ground state is in some doubt; see the notes after the results.", "values": {"mean_charges_e": {"Rb": 0.71, "Al": 1.88, "P": -2.05}, "mean_basin_volumes_Å3": {"Rb": 28.3, "Al": 10.4, "P": 45.8}}, "structure": {"cell": {"a": 9.739, "b": 5.848, "c": 11.35, "beta": 100.82}, "sites": [["Rb", "2e", 0.039, 0.25, 0.0732], ["Rb", "2e", 0.0551, 0.25, 0.4564], ["Rb", "2e", 0.3666, 0.25, 0.9809], ["Rb", "2e", 0.3878, 0.25, 0.3274], ["Rb", "2e", 0.403, 0.25, 0.6333], ["Rb", "2e", 0.7553, 0.25, 0.2211], ["Al", "2e", 0.825, 0.25, 0.721], ["P", "2e", 0.0673, 0.25, 0.7699], ["P", "2e", 0.687, 0.25, 0.8729], ["P", "2e", 0.7139, 0.25, 0.5203]], "relaxed_in": "r²SCAN+rVV10", "starting_structure": "a guess, made by putting other elements into another crystal's structure, and relaxing or resizing it with learned potentials"}, "ground_state": {"method": "r²SCAN+rVV10", "program": "our DFT code", "energy_above_hull_meV_per_atom": 0, "magnetic_order": "none"}, "notes_on_the_results": {"notes": ["The remaining notes are on the crystal's structure and ground state.", "At its size, the gap in r²SCAN+rVV10 is typically 20 to 40% too narrow, by our tests, and can be under half the real one."]}, "run_times": {"this_property": ["Our DFT code, r²SCAN+rVV10 single point with Bader charges (20 atoms, 72 k-points): 29 s on 16 vCPUs (Intel Xeon)."]}}